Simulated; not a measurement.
{"reaction": "Pt(acac)2 + NH2 → Pt(CH3C(O)CHC(CH2)O)(acac) + NH3", "what": "Abstraction in the gas: NH2 takes H from C.", "abbreviations": {"acac": "acetylacetonate, C5H7O2"}, "about": "One reaction of two uncharged molecules in the gas. The first is a precursor for atomic layer or chemical vapour deposition, a fragment of one or the product of its earlier exchanges, and the other a co-reactant, etchant, by-product or radical that it may meet. Such reactions run where doses overlap, and are only analogues of those on a surface. The reaction was listed by rule, so the same pair may react faster in another way, and its molecules may never have been made. Each is taken as a monomer, though some, such as BH3 and many of Al's, dimerise. Formulas show which atoms are joined, and no multiple bonds.", "method": {"program": "PySCF 2.15.1, in Gaussian basis sets with density fitting. Elements beyond Kr have scalar-relativistic core potentials, and lighter ones no relativity.", "search": "The learned potential OrbMol-v2 searched each molecule's shapes, conformers and spins. It sought the path from random guesses with the bonds half made, and by drawing the free molecules together, and followed each saddle down on both sides. Isomers of one complex are taken to interconvert freely.", "structures": "The lowest few forms of each molecule and the lowest path's saddles were relaxed in ωB97X-D3(BJ), in def2-TZVP with def2-SVP on C and H. So were that path's intermediates, and the reactants' complex and the deepest one where the potential binds them by over 34 kJ/mol, in one whole spin. That functional also gave the harmonic vibrations (by finite differences), the dipoles, the Mayer bond orders and the Hirshfeld charges, whose free atoms are spherical, spin-restricted Hartree–Fock ones.", "energies": "Single points on those structures in def2-TZVPD, with no counterpoise correction. ωB97M-V is the main method, and each molecule has the spin that is lowest in it. Open shells are unrestricted, and so is a singlet saddle, pair's complex or molecule with a partly filled d shell, where ωB97X-D3(BJ) finds that lower. Those states were tested for stability only in that functional, from which the others start. The d⁰ molecules of Cr, Ru and Os were tested too, unless a doubt says otherwise, but are taken as open shells only where all four functionals prefer that by 8 kJ/mol or more, since exact exchange favours it. Other singlet molecules are restricted and untested. r²SCAN has no exact exchange, and usually puts barriers too low. Spin–orbit coupling is left out, but for the levels of free O, OH and halogen atoms, which are from separate first-order PBE0 runs in our DFT code.", "thermal_terms": "Ideal gases at 1 bar, of rigid rotors with unscaled harmonic vibrations, each in one conformer. The entropy of modes under about 100 cm⁻¹ is damped by Grimme's formula. All the methods share these terms.", "rates": "Transition-state theory from the free reactants over each saddle, with Eckart's tunnelling. That is in series with their meeting, as hard spheres 5 Å across, and with the products' parting, by detailed balance with such a meeting (or for a single product, with its falling apart at kT/h). They're forward rates, in the limit of high pressure, with any complex in a steady state. An error of 10 kJ/mol changes one eightfold at 300 °C. The shared entropies' error can be tenfold too, and isn't in the spread."}, "known_errors": ["Against measurements on small molecules, ωB97M-V missed three of our five marks. Its reaction enthalpies are off by 7 kJ/mol on average (8%) in 27 cases with no transition metal, which passed, and by 20 (24%) in 14 with one, which missed. Its 16 rates of abstraction are off threefold on average, which passed. Its 12 other rates are off twentyfold, and their changes between like cases by 106%, which missed. The worst are its only two of transition metals: Ti(NMe2)4 with NH3 is ten million times too slow, for no known reason, and Fe(CO)4 with H2, which changes spin, 20,000 times too fast. Its 20 activation energies are off by 7 kJ/mol (42%), which missed. In that order CCSD(T), which lacks that Ti case, is off by 6%, 16%, elevenfold, eightfold and 21%. Four more cases have no calculated rate. Nearly all the rates are of silanes and germanes, and none is of Mo, W, Ru, Rh or Ir, nor of an exchange between centres, a silylation, an addition to an oxo or a transfer of O.", "In 47 random cases with a rate, most of them small, a separate search from other random starts gave one over ten times higher in 1 (2%), by 300,000 times, and over ten times lower in 2.", "DFT refines only the potential's lowest saddle for a stage, unless that fails. "], "molecules": {"Pt(acac)2": {"spin": "singlet", "reacting_bonds": ["C–H 1.10 Å, order 0.96"], "charges_e": ["Pt +0.34", "C -0.11"], "dipole_D": 0.0, "symmetry_number": 4}, "NH2": {"spin": "doublet", "dipole_D": 1.95, "symmetry_number": 2}, "Pt(CH3C(O)CHC(CH2)O)(acac)": {"spin": "doublet", "charges_e": ["Pt +0.34"], "dipole_D": 0.32, "symmetry_number": 1}, "NH3": {"spin": "singlet", "reacting_bonds": ["N–H 1.01 Å, order 1.00"], "charges_e": ["N -0.33"], "dipole_D": 1.7, "symmetry_number": 3}}, "reaction_enthalpy_at_298_K_kJ_mol": {"ωB97M-V": -51.7, "PW6B95-D3(BJ)": -57.7, "PBE0-D3(BJ)": -56.6, "r²SCAN-D4": -61.5, "range": "9.8 kJ/mol, 17% of their mean size", "signs": "agree"}, "of_which_zero_point_kJ_mol": 4.9, "reaction_entropy_at_298_K_J_mol_K": 6.1, "ωB97M-V_reaction_free_energy_at_1_bar_kJ_mol": {"100 °C": -54.2, "200 °C": -55.2, "300 °C": -56.3, "400 °C": -57.5}, "paths": [{"whole_spin": "doublet", "tries": 224, "path": "The lowest found. A lower one may exist.", "stages": [{"saddle_between": "the reactants' complex and the products' complex, by descents on the potential, whose saddle is like this one", "imaginary_mode_cm-1": "1787i", "enthalpy_over_the_free_reactants_at_298_K_kJ_mol": {"ωB97M-V": 26.9, "PW6B95-D3(BJ)": 17.5, "PBE0-D3(BJ)": 9.2, "r²SCAN-D4": 0.6, "range": "26.3 kJ/mol, 194% of their mean size", "signs": "too near zero to tell"}, "of_which_zero_point_kJ_mol": -1.8, "entropy_at_298_K_J_mol_K": -130.0, "parting": ["C–H 1.29 Å, order 0.59"], "forming": ["N–H 1.30 Å, order 0.48"], "charge_on_the_first_reactants_atoms_e": 0.02, "spin_on_them": 0.43, "structure_Å": "Pt 0.00 0.00 0.00; C -2.50 -0.87 3.31; H -3.26 -1.62 3.54; H -1.59 -1.04 4.21; H -2.82 0.16 3.51; C -1.82 -1.03 2.00; O -1.11 -0.02 1.65; C -1.94 -2.25 1.30; H -2.59 -3.00 1.74; C -1.31 -2.58 0.09; C -1.55 -3.93 -0.53; H -0.59 -4.44 -0.66; H -2.23 -4.55 0.07; H -1.98 -3.78 -1.54; O -0.51 -1.84 -0.57; C 2.58 0.82 -3.28; H 3.19 1.69 -3.55; H 1.87 0.59 -4.09; H 3.24 -0.06 -3.17; C 1.82 1.02 -1.99; O 1.11 0.02 -1.65; C 1.95 2.24 -1.30; H 2.60 2.99 -1.74; C 1.31 2.57 -0.10; C 1.55 3.93 0.52; H 1.95 3.80 1.54; H 2.23 4.55 -0.07; H 0.58 4.45 0.62; O 0.51 1.83 0.57; N -0.47 -1.17 4.85; H 0.04 -0.38 4.42; H -0.09 -1.99 4.36"}], "lowest_complexes_found": [{"what": "the reactants' complex", "enthalpy_over_the_free_reactants_at_298_K_kJ_mol": {"ωB97M-V": -15.2, "PW6B95-D3(BJ)": -14.4, "PBE0-D3(BJ)": -15.4, "r²SCAN-D4": -15.5, "range": "1.1 kJ/mol, 7% of their mean size", "signs": "agree"}, "entropy_at_298_K_J_mol_K": -90.7, "parting": ["C–H 1.10 Å, order 0.95"], "forming": ["N–H 2.94 Å, order 0.00"], "charge_on_the_first_reactants_atoms_e": 0.04, "spin_on_them": 0.02}]}], "rates": {"°C": [100, 200, 300, 400], "log10_rate_constant_cm3_per_molecule_and_s": {"ωB97M-V": [-16.1, -15.5, -15.1, -14.7], "PW6B95-D3(BJ)": [-14.9, -14.5, -14.2, -14.0], "PBE0-D3(BJ)": [-13.9, -13.7, -13.5, -13.4], "r²SCAN-D4": [-13.1, -13.0, -12.9, -12.8], "range": [3.0, 2.5, 2.2, 1.9]}, "ωB97M-V_log10_chance_per_collision": [-6.9, -6.3, -5.9, -5.6], "ωB97M-V_limited_at_300_°C_by": "a saddle", "ωB97M-V_tunnelling_factor_at_the_highest_saddle": [8.2, 3.6, 2.4, 1.9]}, "run_times": ["search over shapes, conformers and spins, with the learned potential OrbMol-v2, 2 runs (28 to 29 atoms): 145 to 207 s each on 16 vCPUs (AMD EPYC).", "ωB97X-D3(BJ) relaxations and vibrations, and single points in four functionals, in PySCF, 2 runs (28 to 29 atoms): 3,255 to 6,389 s each on 16 vCPUs (AMD EPYC).", "search over shapes, conformers and spins, with the learned potential OrbMol-v2, 2 runs (3 to 4 atoms): 9 to 12 s each on 4 vCPUs (AMD EPYC).", "ωB97X-D3(BJ) relaxations and vibrations, and single points in four functionals, in PySCF, 2 runs (3 to 4 atoms): 12 to 16 s each on 4 vCPUs (AMD EPYC).", "search for a reaction's path, with the learned potential OrbMol-v2, 2 runs (32 atoms): 1,056 to 1,197 s each on 16 vCPUs (AMD EPYC).", "ωB97X-D3(BJ) saddle search and vibrations, and single points in four functionals, in PySCF (32 atoms): 8,464 s on 16 vCPUs (AMD EPYC).", "ωB97X-D3(BJ) relaxation of a complex, its vibrations, and single points in four functionals, in PySCF (32 atoms): 12,326 s on 16 vCPUs (AMD EPYC)."]}